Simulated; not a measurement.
{"reaction": "Rh(acac) + NH3 → RhH(acac)(NH2)", "what": "Oxidative addition in the gas: the metal inserts into the N–H bond of NH3.", "abbreviations": {"acac": "acetylacetonate, C5H7O2"}, "about": "One reaction of two uncharged molecules in the gas. The first is a precursor for atomic layer or chemical vapour deposition, a fragment of one or the product of its earlier exchanges, and the other a co-reactant, etchant, by-product or radical that it may meet. Such reactions run where doses overlap, and are only analogues of those on a surface. The reaction was listed by rule, so the same pair may react faster in another way, and its molecules may never have been made. Each is taken as a monomer, though some, such as BH3 and many of Al's, dimerise. Formulas show which atoms are joined, and no multiple bonds.", "method": {"program": "PySCF 2.15.1, in Gaussian basis sets with density fitting. Elements beyond Kr have scalar-relativistic core potentials, and lighter ones no relativity.", "search": "The learned potential OrbMol-v2 searched each molecule's shapes, conformers and spins. It sought the path from random guesses with the bonds half made, and by drawing the free molecules together, and followed each saddle down on both sides. Isomers of one complex are taken to interconvert freely.", "structures": "The lowest few forms of each molecule and the lowest path's saddles were relaxed in ωB97X-D3(BJ), in def2-TZVP with def2-SVP on C and H. So were that path's intermediates, and the reactants' complex and the deepest one where the potential binds them by over 34 kJ/mol, in one whole spin. That functional also gave the harmonic vibrations (by finite differences), the dipoles, the Mayer bond orders and the Hirshfeld charges, whose free atoms are spherical, spin-restricted Hartree–Fock ones.", "energies": "Single points on those structures in def2-TZVPD, with no counterpoise correction. ωB97M-V is the main method, and each molecule has the spin that is lowest in it. Open shells are unrestricted, and so is a singlet saddle, pair's complex or molecule with a partly filled d shell, where ωB97X-D3(BJ) finds that lower. Those states were tested for stability only in that functional, from which the others start. The d⁰ molecules of Cr, Ru and Os were tested too, unless a doubt says otherwise, but are taken as open shells only where all four functionals prefer that by 8 kJ/mol or more, since exact exchange favours it. Other singlet molecules are restricted and untested. r²SCAN has no exact exchange, and usually puts barriers too low. Spin–orbit coupling is left out, but for the levels of free O, OH and halogen atoms, which are from separate first-order PBE0 runs in our DFT code.", "CCSD(T)": "On restricted Hartree–Fock orbitals with a frozen core, in def2-TZVPP, plus MP2's change on going to def2-QZVPP. It isn't extrapolated to a complete basis. Transition metals' outer s and p shells, and the d shells of Ga to Br and In to I, are correlated in these valence bases with no counterpoise correction, which overbinds their saddles and complexes (by up to 26 kJ/mol, or 39%, in a few tests in MP2).", "thermal_terms": "Ideal gases at 1 bar, of rigid rotors with unscaled harmonic vibrations, each in one conformer. The entropy of modes under about 100 cm⁻¹ is damped by Grimme's formula. All the methods share these terms.", "rates": "Transition-state theory from the free reactants over each saddle, with Eckart's tunnelling. That is in series with their meeting, as hard spheres 5 Å across, and with the products' parting, by detailed balance with such a meeting (or for a single product, with its falling apart at kT/h). They're forward rates, in the limit of high pressure, with any complex in a steady state. An error of 10 kJ/mol changes one eightfold at 300 °C. The shared entropies' error can be tenfold too, and isn't in the spread."}, "known_errors": ["Against measurements on small molecules, ωB97M-V missed three of our five marks. Its reaction enthalpies are off by 7 kJ/mol on average (8%) in 27 cases with no transition metal, which passed, and by 20 (24%) in 14 with one, which missed. Its 16 rates of abstraction are off threefold on average, which passed. Its 12 other rates are off twentyfold, and their changes between like cases by 106%, which missed. The worst are its only two of transition metals: Ti(NMe2)4 with NH3 is ten million times too slow, for no known reason, and Fe(CO)4 with H2, which changes spin, 20,000 times too fast. Its 20 activation energies are off by 7 kJ/mol (42%), which missed. In that order CCSD(T), which lacks that Ti case, is off by 6%, 16%, elevenfold, eightfold and 21%. Four more cases have no calculated rate. Nearly all the rates are of silanes and germanes, and none is of Mo, W, Ru, Rh or Ir, nor of an exchange between centres, a silylation, an addition to an oxo or a transfer of O.", "In 47 random cases with a rate, most of them small, a separate search from other random starts gave one over ten times higher in 1 (2%), by 300,000 times, and over ten times lower in 2.", "DFT refines only the potential's lowest saddle for a stage, unless that fails. "], "molecules": {"Rh(acac)": {"spin": "triplet", "other_spins_over_it_kJ_mol": {"singlet, as one determinant that mixes spins (⟨S²⟩ is 0.48 in ωB97M-V), so the pure spin's gap can be twice this": {"ωB97M-V": 2.5, "PW6B95-D3(BJ)": -4.1, "PBE0-D3(BJ)": 1.7, "r²SCAN-D4": -6.0}}, "charges_e": ["Rh +0.36"], "dipole_D": 0.15, "symmetry_number": 2}, "NH3": {"spin": "singlet", "reacting_bonds": ["N–H 1.01 Å, order 1.00"], "charges_e": ["N -0.33"], "dipole_D": 1.7, "symmetry_number": 3}, "RhH(acac)(NH2)": {"spin": "singlet", "other_spins_over_it_kJ_mol": {"triplet": {"ωB97M-V": 28.2, "PW6B95-D3(BJ)": 29.7, "PBE0-D3(BJ)": 22.2, "r²SCAN-D4": 22.0}}, "reacting_bonds": ["Rh–N 1.87 Å, order 1.13", "Rh–H 1.50 Å, order 0.95"], "charges_e": ["Rh +0.40"], "dipole_D": 1.94, "symmetry_number": 1}}, "the_parted_bond_in_the_product": "N–H 2.30 Å, order 0.07", "reaction_enthalpy_at_298_K_kJ_mol": {"ωB97M-V": -58.4, "PW6B95-D3(BJ)": -69.0, "PBE0-D3(BJ)": -73.7, "r²SCAN-D4": -126.1, "CCSD(T)": -99.0, "range": "67.7 kJ/mol, 79% of their mean size", "signs": "agree"}, "of_which_zero_point_kJ_mol": 2.5, "reaction_entropy_at_298_K_J_mol_K": -160.9, "ωB97M-V_reaction_free_energy_at_1_bar_kJ_mol": {"100 °C": 2.0, "200 °C": 18.5, "300 °C": 34.8, "400 °C": 50.9}, "paths": [{"whole_spin": "singlet", "tries": 176, "path": "The lowest found. A lower one may exist.", "stages": [{"saddle_between": "the reactants' complex and the product, by descents on the potential, whose saddle is like this one", "imaginary_mode_cm-1": "936i", "enthalpy_over_the_free_reactants_at_298_K_kJ_mol": {"ωB97M-V": 3.0, "PW6B95-D3(BJ)": -6.4, "PBE0-D3(BJ)": -12.2, "r²SCAN-D4": -53.7, "CCSD(T)": -35.0, "range": "56.7 kJ/mol, 257% of their mean size", "signs": "differ"}, "of_which_zero_point_kJ_mol": -0.9, "entropy_at_298_K_J_mol_K": -160.6, "parting": ["N–H 1.59 Å, order 0.35"], "forming": ["Rh–N 2.01 Å, order 0.69", "Rh–H 1.54 Å, order 0.69"], "charge_on_the_first_reactants_atoms_e": 0.15, "structure_Å": "Rh 0.00 0.00 0.00; C -4.10 0.08 -1.29; H -4.20 -1.00 -1.52; H -4.62 0.66 -2.06; H -4.57 0.25 -0.31; C -2.63 0.42 -1.19; O -1.98 -0.24 -0.32; C -2.09 1.40 -2.04; H -2.77 1.87 -2.75; C -0.76 1.85 -2.05; C -0.34 2.93 -3.02; H 0.07 3.78 -2.45; H 0.46 2.54 -3.66; H -1.18 3.28 -3.64; O 0.19 1.45 -1.30; N 1.91 0.28 0.57; H 2.43 0.92 -0.02; H 1.29 -0.60 -0.59; H 2.53 -0.50 0.79"}]}, {"whole_spin": "triplet", "tries": 176, "path": "The lowest found. A lower one may exist.", "stages": [{"saddle_between": "the reactants' complex and the product, by descents on the potential, whose saddle is like this one", "imaginary_mode_cm-1": "1144i", "enthalpy_over_the_free_reactants_at_298_K_kJ_mol": {"ωB97M-V": 24.8, "PW6B95-D3(BJ)": 17.3, "PBE0-D3(BJ)": 4.8, "r²SCAN-D4": -37.9, "range": "62.7 kJ/mol, 296% of their mean size", "signs": "differ"}, "of_which_zero_point_kJ_mol": -6.2, "entropy_at_298_K_J_mol_K": -139.1, "parting": ["N–H 1.54 Å, order 0.37"], "forming": ["Rh–N 1.94 Å, order 0.83", "Rh–H 1.59 Å, order 0.68"], "charge_on_the_first_reactants_atoms_e": 0.02, "spin_on_them": 1.75, "structure_Å": "Rh 0.00 0.00 0.00; C 1.02 0.84 4.27; H 1.27 -0.18 4.59; H 0.45 1.34 5.06; H 1.96 1.37 4.09; C 0.25 0.76 2.96; O 0.87 0.23 2.00; C -1.07 1.27 2.93; H -1.45 1.70 3.86; C -1.95 1.28 1.84; C -3.34 1.86 2.02; H -4.08 1.09 1.78; H -3.47 2.68 1.30; H -3.51 2.23 3.04; O -1.73 0.83 0.66; N 1.63 -0.75 -0.73; H 2.47 -0.68 -0.16; H 1.10 0.68 -0.93; H 1.88 -0.88 -1.70"}], "lowest_complexes_found": [{"what": "the reactants' complex", "enthalpy_over_the_free_reactants_at_298_K_kJ_mol": {"ωB97M-V": -105.9, "PW6B95-D3(BJ)": -103.8, "PBE0-D3(BJ)": -109.1, "r²SCAN-D4": -120.6, "range": "16.8 kJ/mol, 15% of their mean size", "signs": "agree"}, "entropy_at_298_K_J_mol_K": -135.2, "parting": ["N–H 1.02 Å, order 0.97"], "forming": ["Rh–N 2.17 Å, order 0.41", "Rh–H 2.58 Å, order 0.00"], "charge_on_the_first_reactants_atoms_e": -0.2, "spin_on_them": 1.97}]}], "rates": {"whole_spin": "singlet", "°C": [100, 200, 300, 400], "log10_rate_constant_cm3_per_molecule_and_s": {"ωB97M-V": [-15.0, -14.8, -14.6, -14.5], "PW6B95-D3(BJ)": [-13.9, -13.9, -13.9, -13.8], "PBE0-D3(BJ)": [-13.1, -13.3, -13.3, -13.4], "r²SCAN-D4": [-9.3, -9.3, -9.7, -10.2], "CCSD(T)": [-10.0, -10.8, -11.3, -11.6], "range": [5.7, 5.5, 4.9, 4.3]}, "ωB97M-V_log10_chance_per_collision": [-5.8, -5.6, -5.5, -5.3], "ωB97M-V_limited_at_300_°C_by": "a saddle", "ωB97M-V_tunnelling_factor_at_the_highest_saddle": [1.6, 1.4, 1.2, 1.2]}, "doubts": ["A single product has to lose its energy in collisions, so at a reactor's low pressure the rate can be far lower, or the product may fall apart in another way.", "Some of these results are doubtful; see the notes after them."], "notes_on_the_results": {"doubts": ["Rh(acac) is lower as a singlet in PW6B95-D3(BJ) (4 kJ/mol) and r²SCAN-D4 (6 kJ/mol), but every method's values are for the triplet.", "The rate is the singlet path's, which the reactants in their lowest spins can reach only by a change of spin. That crossing wasn't calculated, and can make it far slower."]}, "run_times": ["search over shapes, conformers and spins, with the learned potential OrbMol-v2, 3 runs (4 to 19 atoms): 12 to 101 s each on 4 vCPUs (AMD EPYC, Intel Xeon).", "ωB97X-D3(BJ) relaxations and vibrations, and single points in four functionals, in PySCF, 2 runs (15 to 19 atoms): 2,084 to 4,095 s each on 8 vCPUs (AMD EPYC).", "ωB97X-D3(BJ) relaxations and vibrations, and single points in four functionals, in PySCF (4 atoms): 16 s on 4 vCPUs (AMD EPYC).", "search for a reaction's path, with the learned potential OrbMol-v2, 4 runs (19 atoms): 269 to 494 s each on 16 vCPUs (AMD EPYC, Intel Xeon).", "ωB97X-D3(BJ) saddle search and vibrations, and single points in four functionals, in PySCF, 2 runs (19 atoms): 1,622 to 3,152 s each on 8 vCPUs (Intel Xeon).", "CCSD(T) in a triple-zeta basis, and MP2 in that and a quadruple-zeta one, in PySCF, 3 runs (15 to 19 atoms): 4,814 to 16,687 s each on 32 vCPUs (AMD EPYC).", "ωB97X-D3(BJ) relaxation of a complex, its vibrations, and single points in four functionals, in PySCF (19 atoms): 4,695 s on 8 vCPUs (AMD EPYC).", "CCSD(T) in a triple-zeta basis, and MP2 in that and a quadruple-zeta one, in PySCF (4 atoms): 8 s on 4 vCPUs (AMD EPYC).", "ωB97X-D3(BJ) relaxations and vibrations, and single points in four functionals, in PySCF (19 atoms): 1,461 s on 16 vCPUs (AMD EPYC)."]}